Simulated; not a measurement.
{"title": "Ordered monolayers of R–C≡CH (R = octyl) on bare Cu(111)", "method": "Plane-wave PAW DFT in VASP 6.6.1, at 0 K with no vibrations. rev-vdW-DF2 relaxed the structures, and r²SCAN+rVV10, optB88-vdW and BEEF-vdW are single points on those. The three vdW-DFs use VASP's recommended PAW datasets at 500 eV, and r²SCAN+rVV10 harder ones at 600 eV. The single points have real-space projectors, a dipole correction and on a metal a finer mesh of k-points than the relaxations. Smearing is Gaussian, of 0.15 eV on a metal and otherwise 0.03, and energies are extrapolated to none. At each density, rigid molecules with extended chains were packed from random starts, the learned potential PET-MAD-S with D3 relaxed and varied the best of those, and DFT relaxed the lowest few. The free molecule is the lowest of up to four conformers, with its chain extended.", "known_errors": "This kind of calculation missed our marks against measured monolayers, each of which was compared at its measured density, or else at the one with the lowest energy per molecule. For 33 layers the change of work function was off by 0.5 to 0.6 eV (69 to 87%, by the functional), mostly too negative, which is about as poor as guessing one value. Only 8 of those were measured from a clean face, and there rev-vdW-DF2 was off by 0.4 eV (56%). The tilts of 22 were off by 23° (109%), mostly too large. The thicknesses of 13 were off by 18%, and the densities of 18 by 19%, both mostly too small. The energies are unchecked. A second, harder search of 55 random layers found a packing over 0.1 eV lower for 3 of them, by up to 0.3 eV (16%). It moved their changes of work function, which depend strongly on the packing, by about 0.14 eV (12%) on average, and by up to 1.6 eV. Finer k-points moved 16 layers' energies by at most 0.02 eV (0.3% on average). The layer is a perfect crystal with at most three molecules in its cell, on a flat face. So small a cell can space the heads unevenly, which overstates a layer's crowding. A real layer has disordered chains, domains and pinholes, and may rebuild the face, as thiolates do on Cu, Ag and Au by binding adatoms. The search started from the stated form of the head, with acidic protons free to move, so another form may be lower. No barrier to forming the layer, or to its falling apart, was calculated. The energies leave out the entropy that a gas loses on binding, and any solvent, so they don't by themselves say which density forms. ", "face": {"name": "bare Cu(111)", "made": "The slab was cut from the bulk crystal, with 4 atomic layers. The lowest 2 are held at the bulk's places. It keeps the lattice constants of r²SCAN+rVV10, and was relaxed again in each layer's own cell."}, "molecule": {"formula": "C₁₀H₁₈", "smiles": "C#CCCCCCCCC", "R": "octyl"}, "equation": "R–C≡CH → RCC* + ½ H₂", "notation": "* marks what is on the face, and a negative energy is downhill from the clean face and the gas. A tilt is from the face's normal, and the thickness runs from the clean face's highest atom to each molecule's highest, both other than H, and is averaged over the cell's molecules. The change of work function is that of the vacuum level over the face, against that under the slab.", "layers": [{"molecules_per_nm²": 5.21, "area_per_molecule_Å²": 19.2, "molecules_in_the_cell": 2, "k_points": "5×10", "energy_of_the_equation_per_molecule_eV": {"rev-vdW-DF2": -1.26, "r²SCAN+rVV10": -1.56, "optB88-vdW": -1.49, "BEEF-vdW": -0.64}, "energy_per_area_in_rev-vdW-DF2_eV_per_nm²": -6.6, "change_of_work_function_eV": {"rev-vdW-DF2": -1.95, "r²SCAN+rVV10": -2.04, "optB88-vdW": -1.86, "BEEF-vdW": -1.81}, "work_function_of_the_clean_slab_eV": {"rev-vdW-DF2": 5.07, "r²SCAN+rVV10": 4.95, "optB88-vdW": 5.08, "BEEF-vdW": 4.99}, "tilt_of_each_tail_degrees": [30, 30], "thickness_Å": 11.0, "gauche_bonds_within_the_cell's_tails": 0, "each_molecule's_bonds_to_the_face_Å": ["C–Cu 1.97, C–Cu 2.07, C–Cu 2.11, C–Cu 2.52", "C–Cu 1.92, C–Cu 2.13, C–Cu 2.14, C–Cu 2.30, C–Cu 2.47"], "packings_relaxed_with_the_potential": 80, "DFT's_other_packings_above_it_eV_per_molecule": [0.0, 0.0]}, {"molecules_per_nm²": 4.55, "area_per_molecule_Å²": 22.0, "molecules_in_the_cell": 1, "k_points": "8×9", "energy_of_the_equation_per_molecule_eV": {"rev-vdW-DF2": -1.27, "r²SCAN+rVV10": -1.52, "optB88-vdW": -1.51, "BEEF-vdW": -0.73}, "energy_per_area_in_rev-vdW-DF2_eV_per_nm²": -5.8, "change_of_work_function_eV": {"rev-vdW-DF2": -1.98, "r²SCAN+rVV10": -2.06, "optB88-vdW": -1.98, "BEEF-vdW": -1.84}, "work_function_of_the_clean_slab_eV": {"rev-vdW-DF2": 5.07, "r²SCAN+rVV10": 4.94, "optB88-vdW": 5.09, "BEEF-vdW": 4.97}, "tilt_of_each_tail_degrees": [42], "thickness_Å": 10.0, "gauche_bonds_within_the_cell's_tails": 0, "each_molecule's_bonds_to_the_face_Å": ["C–Cu 1.94, C–Cu 2.10, C–Cu 2.11"], "packings_relaxed_with_the_potential": 58, "DFT's_other_packings_above_it_eV_per_molecule": [0.01, 0.01]}, {"molecules_per_nm²": 3.64, "area_per_molecule_Å²": 27.4, "molecules_in_the_cell": 1, "k_points": "7×10", "energy_of_the_equation_per_molecule_eV": {"rev-vdW-DF2": -1.31, "r²SCAN+rVV10": -1.6, "optB88-vdW": -1.52, "BEEF-vdW": -0.75}, "energy_per_area_in_rev-vdW-DF2_eV_per_nm²": -4.8, "change_of_work_function_eV": {"rev-vdW-DF2": -1.75, "r²SCAN+rVV10": -1.83, "optB88-vdW": -1.68, "BEEF-vdW": -1.63}, "work_function_of_the_clean_slab_eV": {"rev-vdW-DF2": 5.07, "r²SCAN+rVV10": 4.95, "optB88-vdW": 5.08, "BEEF-vdW": 4.99}, "tilt_of_each_tail_degrees": [54], "thickness_Å": 8.4, "gauche_bonds_within_the_cell's_tails": 0, "each_molecule's_bonds_to_the_face_Å": ["C–Cu 1.99, C–Cu 2.03, C–Cu 2.09, C–Cu 2.40"], "packings_relaxed_with_the_potential": 57, "DFT's_other_packings_above_it_eV_per_molecule": [0.02, 0.08]}], "between_the_densities": {"molecules_per_nm²_with_the_lowest_energy_per_molecule": {"rev-vdW-DF2": 3.64, "r²SCAN+rVV10": 3.64, "optB88-vdW": 3.64, "BEEF-vdW": 3.64}, "one_density_is_within_0.05_eV_of_the_lowest_in_every_method": true, "energy_of_each_added_molecule_eV": {"from 3.64 to 4.55 per nm²": {"rev-vdW-DF2": -1.1, "r²SCAN+rVV10": -1.2, "optB88-vdW": -1.4, "BEEF-vdW": -0.6}, "from 4.55 to 5.21 per nm²": {"rev-vdW-DF2": -1.2, "r²SCAN+rVV10": -1.8, "optB88-vdW": -1.4, "BEEF-vdW": 0.0}}, "note": "An added molecule's energy is a small difference between two layers, which magnifies their errors several times."}, "structure_of_one_layer": {"molecules_per_nm²": 4.55, "cell_Å": [[-2.518, 4.36, 0.0], [-3.776, -2.18, 0.0], [0.0, 0.0, 36.0]], "atoms_Å": ["Cu -2.52 1.45 1.00 held", "Cu -1.26 0.73 3.06 held", "Cu 0.02 0.01 5.12", "Cu -4.99 1.46 7.25", "Cu -1.26 -0.73 1.00 held", "Cu -2.52 2.91 3.06 held", "Cu -1.23 2.20 5.14", "Cu -3.75 -0.68 7.25", "Cu -3.78 -0.73 1.00 held", "Cu -2.52 -1.45 3.06 held", "Cu -3.77 2.21 5.16", "Cu -2.50 1.47 7.17", "Cu -5.04 1.45 1.00 held", "Cu -3.78 0.73 3.06 held", "Cu -2.49 -0.00 5.16", "Cu -1.22 -0.70 7.27", "C -2.59 4.33 8.68", "C -1.97 4.74 9.69", "C -1.25 5.19 10.86", "C -1.60 6.62 11.32", "C -0.91 6.94 12.65", "C -1.26 8.30 13.24", "C -0.57 8.55 14.59", "C -0.93 9.89 15.23", "C -0.27 10.10 16.60", "C -0.62 11.44 17.24", "H -1.44 4.49 11.70", "H -0.16 5.14 10.65", "H -1.29 7.33 10.54", "H -2.70 6.71 11.43", "H 0.18 6.86 12.52", "H -1.18 6.15 13.39", "H -2.35 8.38 13.38", "H -0.98 9.10 12.53", "H -0.83 7.73 15.28", "H 0.53 8.48 14.46", "H -0.64 10.72 14.55", "H -2.03 9.96 15.34", "H -0.56 9.27 17.27", "H 0.83 10.02 16.48", "H -0.33 12.28 16.59", "H -0.12 11.57 18.21", "H -1.71 11.51 17.41"]}, "run_times": ["rev-vdW-DF2 relaxation of a molecule in VASP, with the learned potential PET-MAD-S choosing the steps (28 atoms): 249 s on 32 vCPUs (AMD EPYC).", "single points of a molecule in VASP, in rev-vdW-DF2, optB88-vdW, BEEF-vdW (28 atoms): 320 s on 32 vCPUs (AMD EPYC).", "single points of a molecule in VASP, in r²SCAN+rVV10 (28 atoms): 280 s on 32 vCPUs (AMD EPYC).", "rev-vdW-DF2 relaxation of a molecule in VASP, with the learned potential PET-MAD-S choosing the steps (2 atoms): 160 s on 8 vCPUs (AMD EPYC).", "single points of a molecule in VASP, in rev-vdW-DF2, optB88-vdW, BEEF-vdW (2 atoms): 206 s on 8 vCPUs (AMD EPYC).", "single points of a molecule in VASP, in r²SCAN+rVV10 (2 atoms): 183 s on 8 vCPUs (AMD EPYC).", "search over packings with the learned potential PET-MAD-S and D3 (82 atoms): 380 s on 32 vCPUs (Intel Xeon).", "rev-vdW-DF2 relaxation in VASP, with the learned potential PET-MAD-S choosing the steps, 3 runs (82 atoms): 1,130 to 1,671 s each on 32 vCPUs (AMD EPYC).", "rev-vdW-DF2 relaxation in VASP, with the learned potential PET-MAD-S choosing the steps, 13 runs (16 to 47 atoms): 465 to 2,086 s each on 16 vCPUs (AMD EPYC, Intel Xeon).", "single points in VASP, in rev-vdW-DF2, optB88-vdW, BEEF-vdW (82 atoms): 2,176 s on 32 vCPUs (AMD EPYC).", "single points in VASP, in r²SCAN+rVV10, 6 runs (16 to 82 atoms): 620 to 3,061 s each on 32 vCPUs (AMD EPYC).", "single points in VASP, in rev-vdW-DF2, with spin (82 atoms): 779 s on 32 vCPUs (AMD EPYC).", "single points in VASP, in rev-vdW-DF2, optB88-vdW, BEEF-vdW, 7 runs (16 to 47 atoms): 1,169 to 4,266 s each on 16 vCPUs (AMD EPYC).", "search over packings with the learned potential PET-MAD-S and D3, 2 runs (43 to 47 atoms): 152 to 252 s each on 16 vCPUs (AMD EPYC).", "single points in VASP, in rev-vdW-DF2, with spin, 2 runs (43 to 47 atoms): 882 to 1,148 s each on 16 vCPUs (AMD EPYC)."]}